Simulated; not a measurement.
{"material": "Fm-3m MgO(100) on Pm-3m ScF₃(100)", "family": "junctions of semiconductors and insulators", "design": {"substrate": "ScF3", "film": "MgO", "fit": 1}, "method": "One abrupt interface between two stoichiometric slabs in vacuum, at 0 K, with the film strained to the substrate. Indices are on the axes of each space group's standard setting. Each crystal was relaxed beforehand in r²SCAN+rVV10 in VASP. The learned potential PET-MAD ranked its faces and endings, and with D3 chose the arrangement, and but for magnetic metals and some other magnets set the film's thinning and inner displacements and each slab's far face, which DFT holds as they are. r²SCAN+rVV10 in our DFT code (PAW, 480 eV, dipole correction) relaxed up to 6 Å on each side of the interface, and the same atoms of each slab alone, for up to three pairs of endings. The values are those of the pair with the highest work of separation less the cost of its two cuts, which is the potential's less what the bare slabs gain in DFT. Band edges are those of the unstrained bulk crystals in HSE06, plus any spin–orbit shift from r²SCAN in VASP, lined up by the atoms' potentials in each slab's middle, and followed to the interface along any field there.", "check_against_measurements": {"summary": "The valence offsets were compared with published measurements on 103 pairs, whatever face was measured, and the conduction offsets on 40, many of them derived from measured gaps. They were 0.91 and 0.93 eV off (root mean square). Half of the valence offsets were within 0.38 eV, but 19 missed by over 1 eV, and the worst by 3.9 eV. Sorted afterwards, those with a face that is said to be made neutral by a partly filled plane, or with a warning of a field, did no better than predicting no change, and those with a gap of over 6 eV were about 1.2 eV off. The work and the dipole are unchecked. About a fifth of the library was added after this comparison: most of its magnets, ordered alloys and semimetals, every crystal of over 24 atoms, and those with Pr, Nd or a noble gas.", "properties": {"valence offset": {"bar": "missed, with a mean error in a change of 0.92 eV, against a bar of 0.35 and 1.76 for predicting no change", "least_change_taken_as_resolved": "0.95 eV"}, "conduction offset": {"bar": "missed, with a mean error in a change of 0.70 eV, against a bar of 0.35 and 1.42 for predicting no change", "least_change_taken_as_resolved": "0.95 eV"}}}, "known_limit": "Our DFT code often warns that a k-mesh, which is shifted off Γ, lacks the crystal's symmetry. For 107 bulk crystals with that warning, the HSE06 gaps were within 0.1 eV of VASP's. Its effect on the slabs is untested.", "warnings": ["Nothing tests how far the two crystals would react in time, or whether this interface could be grown. Other faces, endings or oxygen contents can give very different values."], "caution": "Some of these results are doubtful; see the notes after them.", "substrate": {"formula": "ScF3", "space_group": "Pm-3m", "lattice_lengths_A": [4.032, 4.032, 4.032], "face": "(100)", "cells_in_the_ending": 2, "outer_planes_before_relaxing": "F, Sc₂F₄ at 2.0 Å", "on_the_relaxed_bare_face": "each element's outermost atom lies at a depth of 0.0 Å for F and 1.8 Å for Sc", "hse06_gap_eV": 8.79, "r2scan_rvv10_gap_without_spin_orbit_coupling_eV": 6.98, "spin_orbit_coupling_included": false, "bare_ionisation_energy_eV": 11.96, "bare_electron_affinity_eV": 3.17}, "film": {"formula": "MgO", "space_group": "Fm-3m", "lattice_lengths_A": [4.185, 4.185, 4.185], "face": "(100)", "cells_in_the_ending": 1, "outer_planes_before_relaxing": "MgO, MgO at 2.1 Å", "on_the_relaxed_bare_face": "each element's outermost atom lies at a depth of 0.0 Å for O and 0.0 Å for Mg", "note": "The lattice lengths are the unstrained crystal's, and the bare levels the strained film's.", "hse06_gap_eV": 6.69, "r2scan_rvv10_gap_without_spin_orbit_coupling_eV": 5.78, "spin_orbit_coupling_included": false, "bare_ionisation_energy_eV": 6.14, "bare_electron_affinity_eV": -0.56}, "fit": "4 cells of MgO(100) on 2 of ScF₃(100), with [01-1] along [011], in 32.5 Å² and 112 atoms; the film is strained by −3.7% and −3.7% in the plane and +2.4% along its normal", "values": {"valence_offset_eV": 6.29, "conduction_offset_eV": 4.19, "work_of_separation_J_per_m2": 0.3, "shortest_distance_across_A": 2.12, "interface_dipole_eV": 0.46, "alignment": "staggered (type II), with the lower conduction edge in ScF₃ and the higher valence edge in MgO"}, "standard_errors": {}, "definitions": {"valence_offset_eV": "The film's valence edge less the substrate's.", "conduction_offset_eV": "The film's conduction edge less the substrate's.", "work_of_separation_J_per_m2": "The energy to part the interface into two relaxed slabs, with the film still strained.", "shortest_distance_across_A": "The shortest distance between an atom of the substrate and one of the film.", "interface_dipole_eV": "How far joining raises the film's levels against the substrate's, from where a common vacuum level puts them."}, "search": ["the learned potential PET-MAD, with D3's dispersion, relaxed 32 placings, and has a work of separation of 0.77 J/m² for this one", "ScF₃(100) is made neutral by a partly filled outer plane, and ends, before relaxing and in 2 cells of its face, in F, Sc₂F₄ at 2.0 Å", "MgO ends, before relaxing and in one cell of its face, in MgO, MgO at 2.1 Å"], "other_endings": [], "bonding": "shortest distance across 2.12 Å (Mg–F, the film's atom first); contacts within 1.17 times their covalent radii and 0.7 Å of both atoms' shortest: Mg–F 3.1 per nm² at 2.12 Å", "structure": {"cell_A": [[4.032, 4.032, 0.0], [-4.032, 4.032, 0.0], [0.0, 0.0, 53.76]], "symbols": "F Sc F F Sc F F F F Sc F F Sc F F F F Sc F F Sc F F F F Sc F F Sc F F F F Sc F F Sc F F F Mg O Mg O Mg O Mg O Mg O Mg O Mg O Mg O Mg O Mg O Mg O Mg O Mg O Mg O Mg O Mg O Mg O Mg O Mg O Mg O Mg O Mg O Mg O Mg O Mg O Mg O Mg O Mg O Mg O Mg O Mg O Mg O Mg O Mg O Mg O Mg O", "substrate_atoms": 40, "positions_from_the_learned_potential_A": [[0.01, 0.03, 7.08], [-0.0, 8.06, 8.91], [1.97, 4.04, 8.99], [-0.02, 6.0, 8.98], [-0.0, 4.03, 9.21], [-1.97, 4.02, 9.01], [0.01, 2.06, 9.01], [4.03, 4.03, 11.1], [0.0, 4.04, 11.13], [0.0, 0.0, 13.12], [2.02, 4.03, 13.12], [-0.0, 6.05, 13.12], [0.0, 4.03, 13.12], [-2.02, 4.03, 13.12], [0.0, 2.02, 13.12], [0.0, 0.0, 15.14], [0.0, 4.03, 15.14], [0.0, 0.0, 17.15], [2.02, 4.03, 17.15], [-0.0, 6.05, 17.15], [0.0, 4.03, 17.15], [-2.02, 4.03, 17.15], [0.0, 2.02, 17.15], [0.0, 0.0, 19.17], [0.0, 4.03, 19.17], [0.0, 0.0, 21.18], [2.02, 4.03, 21.18], [-0.0, 6.05, 21.18], [0.0, 4.03, 21.18], [-2.02, 4.03, 21.18], [0.0, 2.02, 21.18], [4.02, 4.02, 23.22], [0.0, 4.05, 23.32], [0.0, 0.01, 25.11], [2.07, 4.05, 25.41], [-0.0, 6.11, 25.42], [0.0, 4.05, 25.36], [-2.06, 4.05, 25.4], [0.0, 1.98, 25.4], [-0.01, 4.04, 27.28], [0.0, 0.01, 46.68], [-2.01, 4.05, 46.68], [-2.01, 4.05, 44.54], [0.0, 0.01, 44.52], [0.0, 4.05, 42.4], [-2.01, 4.05, 42.38], [-2.01, 4.05, 40.26], [2.02, 2.03, 40.26], [0.0, 0.02, 38.12], [-2.01, 4.05, 38.12], [-2.01, 4.05, 35.98], [-2.01, 2.03, 35.98], [0.0, 0.02, 33.81], [-2.02, 4.05, 33.87], [-2.0, 4.04, 31.66], [0.0, 0.01, 31.72], [0.0, 0.01, 29.6], [-2.02, 4.04, 29.56], [2.02, 2.03, 46.68], [0.0, 6.06, 46.68], [0.0, 6.06, 44.54], [2.02, 2.03, 44.52], [-2.01, 2.03, 42.4], [0.0, 6.06, 42.38], [0.0, 6.06, 40.26], [0.0, 0.02, 40.26], [2.02, 2.03, 38.12], [0.0, 6.06, 38.12], [0.0, 6.06, 35.98], [0.0, 4.05, 35.98], [2.02, 2.03, 33.82], [0.0, 6.06, 33.87], [0.0, 6.04, 31.67], [2.02, 2.03, 31.72], [2.02, 2.03, 29.57], [0.0, 6.07, 29.56], [-2.01, 2.03, 46.68], [0.0, 2.03, 46.68], [0.0, 2.03, 44.54], [-2.02, 2.03, 44.52], [2.02, 2.03, 42.4], [0.0, 2.03, 42.38], [0.0, 2.03, 40.26], [0.0, 4.05, 40.26], [-2.01, 2.03, 38.12], [0.0, 2.03, 38.12], [0.0, 2.03, 35.98], [0.0, 0.02, 35.98], [-2.01, 2.03, 33.81], [0.0, 2.03, 33.87], [0.0, 2.05, 31.67], [-2.01, 2.03, 31.72], [-2.01, 2.03, 29.57], [0.0, 2.02, 29.56], [0.0, 4.05, 46.68], [2.02, 4.05, 46.68], [2.02, 4.05, 44.54], [0.0, 4.05, 44.52], [0.0, 0.02, 42.4], [2.02, 4.05, 42.38], [2.02, 4.05, 40.26], [-2.01, 2.03, 40.26], [0.0, 4.05, 38.12], [2.02, 4.05, 38.12], [2.02, 4.05, 35.98], [2.02, 2.03, 35.98], [0.0, 4.05, 33.82], [2.02, 4.05, 33.87], [2.0, 4.04, 31.66], [0.0, 4.05, 31.76], [0.0, 4.04, 29.31], [2.02, 4.04, 29.56]], "relaxed_positions_A": [[0.01, 0.03, 7.08], [-0.0, 8.06, 8.91], [1.97, 4.04, 8.99], [-0.02, 6.0, 8.98], [-0.0, 4.03, 9.21], [-1.97, 4.02, 9.01], [0.01, 2.06, 9.01], [4.03, 4.03, 11.1], [0.0, 4.04, 11.13], [0.0, 0.0, 13.12], [2.02, 4.03, 13.12], [0.0, 6.05, 13.12], [0.0, 4.03, 13.12], [-2.02, 4.03, 13.12], [0.0, 2.02, 13.12], [0.0, 0.0, 15.14], [0.0, 4.03, 15.14], [0.0, 0.0, 17.15], [2.02, 4.03, 17.15], [0.0, 6.05, 17.15], [0.0, 4.03, 17.15], [-2.02, 4.03, 17.15], [0.0, 2.02, 17.15], [0.0, 0.0, 19.17], [0.0, 4.03, 19.17], [0.0, 0.0, 21.18], [2.02, 4.03, 21.18], [0.0, 6.05, 21.18], [0.0, 4.03, 21.18], [-2.02, 4.03, 21.18], [0.0, 2.02, 21.18], [4.03, 4.04, 23.2], [0.0, 4.04, 23.21], [0.0, 0.01, 25.14], [2.06, 4.04, 25.27], [-0.0, 6.09, 25.27], [0.0, 4.04, 25.33], [-2.05, 4.04, 25.27], [0.0, 1.99, 25.27], [0.0, 4.04, 27.19], [-0.0, 0.01, 46.62], [-2.02, 4.04, 46.63], [-2.02, 4.04, 44.49], [-0.0, 0.01, 44.47], [0.0, 4.04, 42.35], [-2.02, 4.04, 42.33], [-2.02, 4.04, 40.21], [2.02, 2.03, 40.21], [0.0, 0.01, 38.06], [-2.02, 4.04, 38.06], [-2.02, 4.04, 35.92], [-2.02, 2.03, 35.92], [0.0, 0.01, 33.77], [-2.02, 4.04, 33.77], [-2.0, 4.04, 31.61], [0.0, 0.01, 31.62], [0.0, 0.01, 29.53], [-2.03, 4.04, 29.43], [2.02, 2.02, 46.62], [-0.0, 6.06, 46.63], [-0.0, 6.06, 44.49], [2.01, 2.03, 44.47], [-2.02, 2.03, 42.35], [-0.0, 6.06, 42.33], [0.0, 6.06, 40.21], [0.0, 0.01, 40.21], [2.02, 2.03, 38.06], [0.0, 6.06, 38.06], [0.0, 6.06, 35.92], [0.0, 4.04, 35.92], [2.02, 2.03, 33.77], [0.0, 6.06, 33.77], [0.0, 6.05, 31.61], [2.02, 2.03, 31.62], [2.02, 2.03, 29.5], [0.0, 6.07, 29.43], [-2.02, 2.02, 46.62], [-0.0, 2.02, 46.63], [-0.0, 2.03, 44.49], [-2.02, 2.03, 44.47], [2.02, 2.03, 42.35], [-0.0, 2.03, 42.33], [0.0, 2.03, 40.21], [0.0, 4.04, 40.21], [-2.02, 2.03, 38.06], [0.0, 2.03, 38.06], [0.0, 2.03, 35.92], [0.0, 0.01, 35.92], [-2.02, 2.03, 33.77], [0.0, 2.03, 33.77], [0.0, 2.04, 31.61], [-2.02, 2.03, 31.62], [-2.02, 2.03, 29.5], [0.0, 2.02, 29.43], [-0.0, 4.04, 46.62], [2.02, 4.04, 46.63], [2.02, 4.04, 44.49], [-0.0, 4.04, 44.47], [0.0, 0.01, 42.35], [2.02, 4.04, 42.33], [2.02, 4.04, 40.21], [-2.02, 2.03, 40.21], [0.0, 4.04, 38.06], [2.02, 4.04, 38.06], [2.02, 4.04, 35.92], [2.02, 2.03, 35.92], [0.0, 4.04, 33.77], [2.02, 4.04, 33.77], [2.01, 4.04, 31.61], [0.0, 4.04, 31.62], [0.0, 4.04, 29.31], [2.03, 4.04, 29.43]], "largest_force_eV_per_A": 0.027}, "notes_on_the_results": {"warnings": ["ScF₃'s bare levels, and so the dipole, are those of its partly filled plane, and may be far from a real surface's. So may the line-up, where the crystals hardly bond."]}, "run_times": ["structure search with the learned potential PET-MAD and D3 (112 atoms): 150 s on 16 vCPUs (AMD EPYC).", "r²SCAN+rVV10 potentials and edges of a bulk crystal in our DFT code, 2 runs (2 to 4 atoms): 6 s each on 16 vCPUs (AMD EPYC, Intel Xeon).", "HSE06 band edges of a bulk crystal in our DFT code, 2 runs (2 to 4 atoms): 4 to 5 s each on 16 vCPUs (AMD EPYC).", "r²SCAN+rVV10 relaxation of a slab in our DFT code, 3 runs (40 to 112 atoms): 32 to 213 s each on 16 vCPUs (AMD EPYC).", "r²SCAN+rVV10 single point of a slab in our DFT code, 3 runs (40 to 112 atoms): 30 to 109 s each on 16 vCPUs (Intel Xeon)."]}